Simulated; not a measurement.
{"material": "P2₁/m HfSe₃(001) on P-1 In₄Sn₃O₁₂(001)", "family": "junctions of semiconductors and insulators", "design": {"substrate": "In4Sn3O12", "film": "HfSe3", "fit": 1}, "method": "One abrupt interface between two stoichiometric slabs in vacuum, at 0 K, with the film strained to the substrate. Indices are on the axes of each space group's standard setting. Each crystal was relaxed beforehand in r²SCAN+rVV10 in VASP. The learned potential PET-MAD ranked its faces and endings, and with D3 chose the arrangement, and but for magnetic metals and some other magnets set the film's thinning and inner displacements and each slab's far face, which DFT holds as they are. r²SCAN+rVV10 in our DFT code (PAW, 480 eV, dipole correction) relaxed up to 6 Å on each side of the interface, and the same atoms of each slab alone, for up to three pairs of endings. The values are those of the pair with the highest work of separation less the cost of its two cuts, which is the potential's less what the bare slabs gain in DFT. Band edges are those of the unstrained bulk crystals in HSE06, plus any spin–orbit shift from r²SCAN in VASP, lined up by the atoms' potentials in each slab's middle, and followed to the interface along any field there.", "check_against_measurements": {"summary": "The valence offsets were compared with published measurements on 103 pairs, whatever face was measured, and the conduction offsets on 40, many of them derived from measured gaps. They were 0.91 and 0.93 eV off (root mean square). Half of the valence offsets were within 0.38 eV, but 19 missed by over 1 eV, and the worst by 3.9 eV. Sorted afterwards, those with a face that is said to be made neutral by a partly filled plane, or with a warning of a field, did no better than predicting no change, and those with a gap of over 6 eV were about 1.2 eV off. The work and the dipole are unchecked. About a fifth of the library was added after this comparison: most of its magnets, ordered alloys and semimetals, every crystal of over 24 atoms, and those with Pr, Nd or a noble gas.", "properties": {"valence offset": {"bar": "missed, with a mean error in a change of 0.92 eV, against a bar of 0.35 and 1.76 for predicting no change", "least_change_taken_as_resolved": "0.95 eV"}, "conduction offset": {"bar": "missed, with a mean error in a change of 0.70 eV, against a bar of 0.35 and 1.42 for predicting no change", "least_change_taken_as_resolved": "0.95 eV"}}}, "warnings": ["Only those faces of In₄Sn₃O₁₂ that have small cells were tried, so it may have one of lower energy.", "In₄Sn₃O₁₂ is an ordered cell, which stands for a crystal whose mixed atoms are usually disordered.", "Nothing tests how far the two crystals would react in time, or whether this interface could be grown. Other faces, endings or oxygen contents can give very different values."], "caution": "Some of these results are doubtful; see the notes after them.", "substrate": {"formula": "In4Sn3O12", "space_group": "P-1", "lattice_lengths_A": [6.178, 6.266, 12.492], "face": "(001)", "cells_in_the_ending": 1, "outer_planes_before_relaxing": "SnO₂, InO at 0.6 Å, O at 1.4 Å, InO at 1.9 Å", "on_the_relaxed_bare_face": "each element's outermost atom lies at a depth of 0.0 Å for O, 0.5 Å for Sn and 1.0 Å for In", "hse06_gap_eV": 2.78, "r2scan_rvv10_gap_without_spin_orbit_coupling_eV": 1.78, "spin_orbit_coupling_included": true, "bare_ionisation_energy_eV": 8.17, "bare_electron_affinity_eV": 5.39}, "film": {"formula": "HfSe3", "space_group": "P2_1/m", "lattice_lengths_A": [5.377, 3.723, 9.495], "face": "(001)", "cells_in_the_ending": 1, "outer_planes_before_relaxing": "Se₂, Hf at 1.6 Å, Se at 2.6 Å", "on_the_relaxed_bare_face": "each element's outermost atom lies at a depth of 0.0 Å for Se and 1.7 Å for Hf", "note": "The lattice lengths are the unstrained crystal's, and the bare levels the strained film's.", "hse06_gap_eV": 0.83, "r2scan_rvv10_gap_without_spin_orbit_coupling_eV": 0.45, "spin_orbit_coupling_included": true, "bare_ionisation_energy_eV": 5.55, "bare_electron_affinity_eV": 4.73}, "fit": "4 cells of HfSe₃(001) on 2 of In₄Sn₃O₁₂(001), with [1-10] along [010], in 76.4 Å² and 248 atoms; the film is strained by −0.3% and −4.3% in the plane and +1.5% along its normal", "values": {"valence_offset_eV": 2.1, "conduction_offset_eV": 0.15, "work_of_separation_J_per_m2": 0.37, "shortest_distance_across_A": 3.01, "interface_dipole_eV": -0.52, "alignment": "between types I and II, as the two conduction edges are nearly level"}, "standard_errors": {}, "definitions": {"valence_offset_eV": "The film's valence edge less the substrate's.", "conduction_offset_eV": "The film's conduction edge less the substrate's.", "work_of_separation_J_per_m2": "The energy to part the interface into two relaxed slabs, with the film still strained.", "shortest_distance_across_A": "The shortest distance between an atom of the substrate and one of the film.", "interface_dipole_eV": "How far joining raises the film's levels against the substrate's, from where a common vacuum level puts them."}, "search": ["the learned potential PET-MAD, with D3's dispersion, relaxed 48 placings of 3 pairs of endings, and has a work of separation of 0.38 J/m² for this one", "In₄Sn₃O₁₂ ends, before relaxing and in one cell of its face, in SnO₂, InO at 0.6 Å, O at 1.4 Å, InO at 1.9 Å", "HfSe₃ ends, before relaxing and in one cell of its face, in Se₂, Hf at 1.6 Å, Se at 2.6 Å"], "other_endings": ["in the same DFT with In₄Sn₃O₁₂ ending in InO₂, SnO at 0.7 Å, O at 1.5 Å, InO at 1.9 Å, which ranks 0.11 J/m² behind: valence offset +2.39 eV, conduction offset +0.44 eV, dipole −0.33 eV and work of separation 0.39 J/m², with a bare ionisation energy of 8.27 eV for In₄Sn₃O₁₂ and Se–O nearest across (its joined cell's furthest atom, of Sn, moved 0.56 Å; less sure, for states deep in a bare slab's gap)", "in the same DFT with In₄Sn₃O₁₂ ending in InO, O at 0.5 Å, SnO at 1.3 Å, InO₂ at 1.9 Å (the cut goes through a plane of InO₂, and leaves it partly filled, with InO), which ranks 0.12 J/m² behind: valence offset +2.77 eV, conduction offset +0.82 eV, dipole −0.19 eV and work of separation 0.37 J/m², with a bare ionisation energy of 8.51 eV for In₄Sn₃O₁₂ and Se–O nearest across (its joined cell's furthest atom, of O, moved 0.84 Å; less sure, for charge in r²SCAN's own bands and states deep in a bare slab's gap)"], "bonding": "shortest distance across 3.01 Å (Se–O, the film's atom first); contacts within 1.17 times their covalent radii and 0.7 Å of both atoms' shortest: none", "structure": {"cell_A": [[-1.011, 6.184, 0.0], [-12.355, 0.0, 0.0], [0.0, 0.0, 64.8]], "symbols": "O O Sn O In O In O O Sn O O In O O Sn In O O O O In Sn O O In O O Sn O O In O In O Sn O O O O Sn O In O In O O Sn O O In O O Sn In O O O O In Sn O O In O O Sn O O In O In O Sn O O O O Sn O In O In O O Sn O O In O O Sn In O O O O In Sn O O In O O Sn O O In O In O Sn O O O O Sn O In O In O O Sn O O In O O Sn In O O O O In Sn O O In O O Sn O O In O In O Sn O O Se Se Hf Se Se Hf Se Se Se Se Hf Se Se Hf Se Se Se Se Hf Se Se Hf Se Se Se Se Hf Se Se Hf Se Se Se Se Hf Se Se Hf Se Se Se Se Hf Se Se Hf Se Se Se Se Hf Se Se Hf Se Se Se Se Hf Se Se Hf Se Se Se Se Hf Se Se Hf Se Se Se Se Hf Se Se Hf Se Se Se Se Hf Se Se Hf Se Se Se Se Hf Se Se Hf Se Se", "substrate_atoms": 152, "positions_from_the_learned_potential_A": [[-3.29, 1.64, 6.86], [-5.96, 0.26, 6.73], [-1.44, 1.06, 7.27], [-1.18, 3.17, 7.46], [-3.24, 3.55, 7.77], [-3.58, 5.56, 8.07], [-4.59, 0.53, 8.31], [-4.77, 2.68, 8.87], [-0.88, 1.22, 9.24], [-6.63, 3.22, 9.4], [-6.38, 5.2, 9.63], [-2.46, 3.62, 9.96], [-2.76, 5.78, 10.21], [-3.54, 0.81, 10.4], [-5.85, 3.02, 11.29], [-3.78, 2.65, 11.27], [-5.78, 5.58, 11.72], [-3.87, 4.69, 11.93], [-0.65, 0.03, 11.93], [-4.53, 1.33, 12.83], [-2.32, 2.85, 12.83], [-0.43, 1.95, 13.01], [-2.41, 4.86, 13.49], [-6.5, 4.61, 13.54], [-1.71, 0.53, 14.29], [-3.55, 1.77, 14.61], [-3.75, 3.97, 14.8], [-5.91, 2.34, 15.05], [-5.68, 4.35, 15.43], [-4.3, 0.14, 15.87], [-1.42, 4.83, 15.94], [-0.68, 0.78, 16.2], [-2.54, 1.98, 16.51], [-2.76, 3.92, 17.28], [-4.93, 4.09, 17.35], [-3.69, 0.66, 17.79], [-5.7, 1.33, 17.9], [-2.87, 6.0, 17.94], [-1.23, 3.95, 18.89], [-3.57, 2.44, 18.94], [-5.58, 3.1, 19.04], [-5.35, 5.86, 19.49], [-1.34, 6.03, 19.55], [-0.55, 1.79, 20.32], [-2.42, 2.99, 20.63], [-2.69, 5.13, 20.9], [-4.97, 3.63, 20.97], [-4.6, 5.61, 21.41], [-3.36, 1.43, 21.79], [-6.53, 5.98, 22.03], [-5.72, 2.0, 22.22], [-1.38, 3.24, 22.54], [-3.78, 5.34, 23.29], [-1.69, 5.09, 23.35], [-2.66, 1.82, 23.83], [-0.78, 0.92, 24.01], [-4.74, 2.44, 24.01], [-2.45, 3.76, 24.89], [-6.42, 5.24, 24.92], [-4.51, 4.37, 25.11], [-5.5, 1.12, 25.55], [-3.43, 0.75, 25.56], [-5.74, 2.94, 26.44], [-1.34, 4.17, 26.6], [-0.64, 0.14, 26.88], [-3.9, 4.74, 27.19], [-2.64, 0.53, 27.44], [-2.21, 2.53, 27.57], [-4.48, 1.08, 28.03], [-4.7, 3.22, 28.49], [-6.72, 4.39, 28.76], [-6.02, 0.22, 29.1], [-1.91, 0.6, 29.38], [-1.64, 2.71, 29.52], [-3.31, 3.49, 30.06], [-5.98, 2.16, 29.98], [-9.47, 1.64, 6.86], [-12.13, 0.26, 6.73], [-7.61, 1.06, 7.27], [-7.35, 3.17, 7.46], [-9.42, 3.55, 7.77], [-9.76, 5.56, 8.07], [-10.77, 0.53, 8.31], [-10.95, 2.68, 8.87], [-7.05, 1.22, 9.24], [-12.81, 3.22, 9.4], [-12.56, 5.2, 9.63], [-8.64, 3.62, 9.96], [-8.94, 5.78, 10.21], [-9.72, 0.81, 10.4], [-12.03, 3.02, 11.29], [-9.96, 2.65, 11.27], [-11.96, 5.58, 11.72], [-10.05, 4.69, 11.93], [-6.83, 0.03, 11.93], [-10.7, 1.33, 12.83], [-8.5, 2.85, 12.83], [-6.61, 1.95, 13.01], [-8.59, 4.86, 13.49], [-12.68, 4.61, 13.54], [-7.89, 0.53, 14.29], [-9.73, 1.77, 14.61], [-9.93, 3.97, 14.8], [-12.09, 2.34, 15.05], [-11.86, 4.35, 15.43], [-10.48, 0.14, 15.87], [-7.59, 4.83, 15.94], [-6.86, 0.78, 16.2], [-8.72, 1.98, 16.51], [-8.94, 3.92, 17.28], [-11.11, 4.09, 17.35], [-9.87, 0.66, 17.79], [-11.88, 1.33, 17.9], [-9.05, 6.0, 17.94], [-7.41, 3.95, 18.89], [-9.75, 2.44, 18.94], [-11.76, 3.1, 19.04], [-11.52, 5.86, 19.49], [-7.52, 6.03, 19.55], [-6.73, 1.79, 20.32], [-8.59, 2.99, 20.63], [-8.87, 5.13, 20.9], [-11.14, 3.63, 20.97], [-10.77, 5.61, 21.41], [-9.54, 1.43, 21.79], [-12.71, 5.98, 22.03], [-11.89, 2.0, 22.22], [-7.56, 3.24, 22.54], [-9.96, 5.34, 23.29], [-7.87, 5.09, 23.35], [-8.84, 1.82, 23.83], [-6.95, 0.92, 24.01], [-10.92, 2.44, 24.01], [-8.62, 3.75, 24.89], [-12.59, 5.24, 24.92], [-10.67, 4.37, 25.1], [-11.66, 1.12, 25.55], [-9.59, 0.75, 25.55], [-11.9, 2.94, 26.44], [-7.54, 4.18, 26.62], [-6.79, 0.16, 26.9], [-10.05, 4.75, 27.18], [-8.8, 0.54, 27.44], [-8.42, 2.55, 27.62], [-10.66, 1.06, 27.97], [-10.83, 3.21, 28.47], [-12.88, 4.38, 28.74], [-12.21, 0.2, 29.05], [-8.09, 0.6, 29.39], [-7.84, 2.72, 29.59], [-9.52, 3.51, 30.1], [-12.14, 2.13, 29.92], [-2.43, 1.53, 58.07], [-1.07, 4.0, 58.02], [-11.26, 4.33, 56.43], [-12.43, 2.01, 55.39], [-12.94, 5.1, 54.44], [-1.75, 2.78, 53.4], [-11.96, 3.11, 51.79], [-0.53, 0.93, 51.76], [-12.99, 5.12, 48.5], [-1.59, 2.94, 48.47], [-11.8, 3.27, 46.87], [-0.61, 0.95, 45.83], [-1.11, 4.04, 44.88], [-2.28, 1.72, 43.85], [-12.49, 2.05, 42.24], [-11.09, 4.5, 42.21], [-1.17, 4.06, 38.95], [-2.13, 1.88, 38.92], [-12.33, 2.21, 37.32], [-11.17, 4.53, 36.28], [-1.65, 2.98, 35.33], [-12.83, 5.3, 34.28], [-0.67, 1.03, 32.78], [-11.6, 3.47, 32.65], [-12.46, 6.17, 58.07], [-10.08, 2.46, 58.02], [-7.92, 2.78, 56.43], [-9.09, 0.46, 55.39], [-9.59, 3.56, 54.44], [-10.76, 1.24, 53.4], [-8.62, 1.57, 51.79], [-10.56, 5.56, 51.76], [-9.65, 3.58, 48.5], [-10.61, 1.39, 48.47], [-8.46, 1.72, 46.87], [-10.63, 5.59, 45.83], [-10.13, 2.49, 44.88], [-11.29, 0.17, 43.85], [-9.15, 0.51, 42.24], [-7.75, 2.96, 42.21], [-10.18, 2.51, 38.95], [-11.14, 0.33, 38.92], [-8.99, 0.66, 37.32], [-7.83, 2.98, 36.27], [-10.66, 1.45, 35.32], [-9.52, 3.78, 34.28], [-10.72, 5.65, 32.66], [-8.27, 1.92, 32.66], [-9.12, 4.63, 58.07], [-6.74, 0.91, 58.02], [-4.58, 1.23, 56.43], [-6.76, 5.1, 55.39], [-6.25, 2.01, 54.44], [-8.43, 5.87, 53.4], [-5.28, 0.02, 51.79], [-7.22, 4.02, 51.76], [-6.31, 2.03, 48.5], [-8.28, 6.03, 48.47], [-5.11, 0.18, 46.87], [-7.29, 4.04, 45.83], [-6.78, 0.95, 44.88], [-8.96, 4.81, 43.85], [-6.82, 5.14, 42.24], [-4.41, 1.41, 42.21], [-6.84, 0.97, 38.95], [-8.81, 4.97, 38.92], [-6.66, 5.3, 37.32], [-4.48, 1.42, 36.29], [-8.33, 6.08, 35.32], [-6.14, 2.2, 34.29], [-7.34, 4.09, 32.73], [-4.91, 0.39, 32.57], [-5.77, 3.08, 58.07], [-4.41, 5.55, 58.02], [-2.25, 5.87, 56.43], [-3.42, 3.55, 55.39], [-2.91, 0.47, 54.44], [-5.09, 4.33, 53.4], [-2.95, 4.66, 51.79], [-3.88, 2.47, 51.76], [-2.97, 0.48, 48.5], [-4.94, 4.49, 48.47], [-2.78, 4.81, 46.87], [-3.95, 2.5, 45.83], [-4.45, 5.59, 44.88], [-5.62, 3.27, 43.85], [-3.48, 3.6, 42.24], [-2.08, 6.05, 42.21], [-4.51, 5.61, 38.95], [-5.47, 3.42, 38.92], [-3.32, 3.75, 37.32], [-2.15, 6.07, 36.29], [-4.98, 4.52, 35.32], [-2.82, 0.65, 34.29], [-3.99, 2.56, 32.79], [-2.58, 5.04, 32.59]], "relaxed_positions_A": [[-3.29, 1.64, 6.86], [-5.96, 0.26, 6.73], [-1.44, 1.06, 7.27], [-1.18, 3.17, 7.46], [-3.24, 3.55, 7.77], [-3.58, 5.56, 8.07], [-4.59, 0.53, 8.31], [-4.77, 2.68, 8.87], [-0.88, 1.22, 9.24], [-6.63, 3.22, 9.4], [-6.38, 5.2, 9.63], [-2.46, 3.62, 9.96], [-2.76, 5.78, 10.21], [-3.54, 0.81, 10.4], [-5.85, 3.02, 11.29], [-3.78, 2.65, 11.27], [-5.78, 5.58, 11.72], [-3.87, 4.69, 11.93], [-0.65, 0.03, 11.93], [-4.53, 1.33, 12.83], [-2.32, 2.85, 12.83], [-0.43, 1.95, 13.01], [-2.41, 4.86, 13.49], [-6.5, 4.61, 13.54], [-1.71, 0.53, 14.29], [-3.55, 1.77, 14.61], [-3.75, 3.97, 14.8], [-5.91, 2.34, 15.05], [-5.68, 4.35, 15.43], [-4.3, 0.14, 15.87], [-1.42, 4.83, 15.94], [-0.68, 0.78, 16.2], [-2.54, 1.98, 16.51], [-2.76, 3.92, 17.28], [-4.93, 4.09, 17.35], [-3.69, 0.66, 17.79], [-5.7, 1.33, 17.9], [-2.87, 6.0, 17.94], [-1.23, 3.95, 18.89], [-3.57, 2.44, 18.94], [-5.58, 3.1, 19.04], [-5.35, 5.86, 19.49], [-1.34, 6.03, 19.55], [-0.55, 1.79, 20.32], [-2.42, 2.99, 20.63], [-2.69, 5.13, 20.9], [-4.97, 3.63, 20.97], [-4.6, 5.61, 21.41], [-3.36, 1.43, 21.79], [-6.53, 5.98, 22.03], [-5.72, 2.0, 22.22], [-1.38, 3.24, 22.54], [-3.78, 5.34, 23.29], [-1.69, 5.09, 23.35], [-2.66, 1.82, 23.83], [-0.78, 0.92, 24.01], [-4.74, 2.44, 24.01], [-2.45, 3.76, 24.88], [-6.42, 5.24, 24.9], [-4.51, 4.36, 25.1], [-5.49, 1.11, 25.56], [-3.43, 0.74, 25.54], [-5.76, 2.94, 26.43], [-1.36, 4.16, 26.6], [-0.65, 0.14, 26.87], [-3.91, 4.73, 27.18], [-2.65, 0.53, 27.43], [-2.21, 2.52, 27.56], [-4.52, 1.06, 27.96], [-4.72, 3.21, 28.47], [-6.73, 4.38, 28.75], [-6.03, 0.2, 29.11], [-1.93, 0.59, 29.36], [-1.66, 2.69, 29.52], [-3.33, 3.48, 30.02], [-5.99, 2.15, 29.94], [-9.47, 1.64, 6.86], [-12.13, 0.26, 6.73], [-7.61, 1.06, 7.27], [-7.35, 3.17, 7.46], [-9.42, 3.55, 7.77], [-9.76, 5.56, 8.07], [-10.77, 0.53, 8.31], [-10.95, 2.68, 8.87], [-7.05, 1.22, 9.24], [-12.81, 3.22, 9.4], [-12.56, 5.2, 9.63], [-8.64, 3.62, 9.96], [-8.94, 5.78, 10.21], [-9.72, 0.81, 10.4], [-12.03, 3.02, 11.29], [-9.96, 2.65, 11.27], [-11.96, 5.58, 11.72], [-10.05, 4.69, 11.93], [-6.83, 0.03, 11.93], [-10.7, 1.33, 12.83], [-8.5, 2.85, 12.83], [-6.61, 1.95, 13.01], [-8.59, 4.86, 13.49], [-12.68, 4.61, 13.54], [-7.89, 0.53, 14.29], [-9.73, 1.77, 14.61], [-9.93, 3.97, 14.8], [-12.09, 2.34, 15.05], [-11.86, 4.35, 15.43], [-10.48, 0.14, 15.87], [-7.59, 4.83, 15.94], [-6.86, 0.78, 16.2], [-8.72, 1.98, 16.51], [-8.94, 3.92, 17.28], [-11.11, 4.09, 17.35], [-9.87, 0.66, 17.79], [-11.88, 1.33, 17.9], [-9.05, 6.0, 17.94], [-7.41, 3.95, 18.89], [-9.75, 2.44, 18.94], [-11.76, 3.1, 19.04], [-11.52, 5.86, 19.49], [-7.52, 6.03, 19.55], [-6.73, 1.79, 20.32], [-8.59, 2.99, 20.63], [-8.87, 5.13, 20.9], [-11.14, 3.63, 20.97], [-10.77, 5.61, 21.41], [-9.54, 1.43, 21.79], [-12.71, 5.98, 22.03], [-11.89, 2.0, 22.22], [-7.56, 3.24, 22.54], [-9.96, 5.34, 23.29], [-7.87, 5.09, 23.35], [-8.84, 1.82, 23.83], [-6.95, 0.92, 24.01], [-10.92, 2.44, 24.01], [-8.63, 3.75, 24.88], [-12.59, 5.24, 24.9], [-10.68, 4.37, 25.1], [-11.65, 1.11, 25.57], [-9.59, 0.74, 25.54], [-11.91, 2.94, 26.42], [-7.55, 4.17, 26.63], [-6.81, 0.15, 26.88], [-10.06, 4.74, 27.17], [-8.81, 0.54, 27.43], [-8.42, 2.54, 27.61], [-10.7, 1.04, 27.91], [-10.85, 3.21, 28.45], [-12.9, 4.37, 28.73], [-12.22, 0.19, 29.04], [-8.11, 0.59, 29.37], [-7.86, 2.71, 29.59], [-9.54, 3.51, 30.06], [-12.15, 2.12, 29.88], [-2.44, 1.54, 58.07], [-1.08, 4.01, 58.03], [-11.27, 4.33, 56.44], [-12.44, 2.01, 55.39], [-12.94, 5.11, 54.44], [-1.76, 2.79, 53.4], [-11.97, 3.12, 51.8], [-0.54, 0.94, 51.77], [-13.0, 5.13, 48.51], [-1.6, 2.95, 48.48], [-11.81, 3.28, 46.88], [-0.62, 0.96, 45.84], [-1.12, 4.05, 44.89], [-2.29, 1.73, 43.85], [-12.5, 2.06, 42.25], [-11.1, 4.51, 42.22], [-1.18, 4.07, 38.96], [-2.14, 1.89, 38.93], [-12.34, 2.21, 37.33], [-11.17, 4.54, 36.3], [-1.66, 2.99, 35.34], [-12.84, 5.31, 34.3], [-0.71, 1.03, 32.73], [-11.6, 3.45, 32.68], [-12.47, 6.18, 58.07], [-10.09, 2.47, 58.03], [-7.93, 2.79, 56.44], [-9.1, 0.47, 55.39], [-9.6, 3.57, 54.44], [-10.77, 1.24, 53.4], [-8.63, 1.58, 51.8], [-10.57, 5.57, 51.77], [-9.66, 3.58, 48.51], [-10.62, 1.4, 48.48], [-8.46, 1.73, 46.88], [-10.64, 5.6, 45.84], [-10.13, 2.5, 44.89], [-11.3, 0.18, 43.85], [-9.16, 0.51, 42.25], [-7.76, 2.97, 42.22], [-10.19, 2.52, 38.96], [-11.15, 0.34, 38.93], [-9.0, 0.67, 37.33], [-7.83, 2.99, 36.29], [-10.67, 1.45, 35.33], [-9.52, 3.78, 34.3], [-10.75, 5.65, 32.63], [-8.26, 1.9, 32.67], [-9.12, 4.63, 58.07], [-6.75, 0.92, 58.03], [-4.59, 1.24, 56.44], [-6.77, 5.11, 55.39], [-6.26, 2.02, 54.44], [-8.44, 5.88, 53.4], [-5.29, 0.03, 51.8], [-7.23, 4.03, 51.77], [-6.32, 2.04, 48.51], [-8.29, 6.04, 48.48], [-5.12, 0.18, 46.88], [-7.3, 4.05, 45.84], [-6.79, 0.96, 44.89], [-8.97, 4.82, 43.85], [-6.83, 5.15, 42.25], [-4.42, 1.42, 42.22], [-6.85, 0.98, 38.96], [-8.82, 4.98, 38.93], [-6.67, 5.31, 37.33], [-4.49, 1.43, 36.3], [-8.34, 6.08, 35.33], [-6.15, 2.2, 34.32], [-7.37, 4.11, 32.71], [-4.88, 0.38, 32.55], [-5.78, 3.09, 58.07], [-4.42, 5.56, 58.03], [-2.26, 5.88, 56.44], [-3.43, 3.56, 55.39], [-2.92, 0.47, 54.44], [-5.1, 4.34, 53.4], [-2.96, 4.67, 51.8], [-3.88, 2.48, 51.77], [-2.98, 0.49, 48.51], [-4.94, 4.49, 48.48], [-2.79, 4.82, 46.88], [-3.96, 2.5, 45.84], [-4.46, 5.59, 44.89], [-5.63, 3.27, 43.85], [-3.49, 3.61, 42.25], [-2.09, 6.06, 42.22], [-4.52, 5.61, 38.96], [-5.48, 3.43, 38.93], [-3.33, 3.76, 37.33], [-2.15, 6.07, 36.3], [-5.0, 4.53, 35.33], [-2.82, 0.65, 34.31], [-4.03, 2.56, 32.8], [-2.57, 5.0, 32.62]], "largest_force_eV_per_A": 0.047}, "notes_on_the_results": {"warnings": ["Alone, the slab of HfSe₃ has states deep in its gap, as a face that isn't fully reconstructed does. Its bare levels, the dipole and the work may therefore be far from a real surface's, and so may the line-up where the crystals hardly bond.", "The joined cell has next to no gap in r²SCAN, so the offsets depend on how the states there are filled."]}, "run_times": ["structure search with the learned potential PET-MAD and D3 (248 atoms): 1,448 s on 16 vCPUs (AMD EPYC).", "r²SCAN+rVV10 potentials and edges of a bulk crystal in our DFT code, 2 runs (8 to 38 atoms): 6 to 14 s each on 16 vCPUs (AMD EPYC).", "HSE06 band edges of a bulk crystal in our DFT code (38 atoms): 17 s on 60 vCPUs (AMD EPYC).", "HSE06 band edges of a bulk crystal in our DFT code (8 atoms): 15 s on 16 vCPUs (AMD EPYC).", "r²SCAN+rVV10 relaxation of a slab in our DFT code, 7 runs (96 to 248 atoms): 198 to 2,893 s each on 16 vCPUs (AMD EPYC, Intel Xeon).", "r²SCAN+rVV10 single point of a slab in our DFT code, 7 runs (96 to 248 atoms): 144 to 1,030 s each on 16 vCPUs (AMD EPYC, Intel Xeon)."]}